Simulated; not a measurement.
{"material": "Fm-3m SnF₃(110) on Ia-3 Lu₂O₃(110)", "family": "junctions of semiconductors and insulators", "design": {"substrate": "Lu2O3", "film": "SnF3", "fit": 1}, "method": "One abrupt interface between two stoichiometric slabs in vacuum, at 0 K, with the film strained to the substrate. Indices are on the axes of each space group's standard setting. Each crystal was relaxed beforehand in r²SCAN+rVV10 in VASP. The learned potential PET-MAD ranked its faces and endings, and with D3 chose the arrangement, and but for magnetic metals and some other magnets set the film's thinning and inner displacements and each slab's far face, which DFT holds as they are. r²SCAN+rVV10 in our DFT code (PAW, 480 eV, dipole correction) relaxed up to 6 Å on each side of the interface, and the same atoms of each slab alone, for up to three pairs of endings. The values are those of the pair with the highest work of separation less the cost of its two cuts, which is the potential's less what the bare slabs gain in DFT. Band edges are those of the unstrained bulk crystals in HSE06, plus any spin–orbit shift from r²SCAN in VASP, lined up by the atoms' potentials in each slab's middle, and followed to the interface along any field there.", "check_against_measurements": {"summary": "The valence offsets were compared with published measurements on 103 pairs, whatever face was measured, and the conduction offsets on 40, many of them derived from measured gaps. They were 0.91 and 0.93 eV off (root mean square). Half of the valence offsets were within 0.38 eV, but 19 missed by over 1 eV, and the worst by 3.9 eV. Sorted afterwards, those with a face that is said to be made neutral by a partly filled plane, or with a warning of a field, did no better than predicting no change, and those with a gap of over 6 eV were about 1.2 eV off. The work and the dipole are unchecked. About a fifth of the library was added after this comparison: most of its magnets, ordered alloys and semimetals, every crystal of over 24 atoms, and those with Pr, Nd or a noble gas.", "properties": {"valence offset": {"bar": "missed, with a mean error in a change of 0.92 eV, against a bar of 0.35 and 1.76 for predicting no change", "least_change_taken_as_resolved": "0.95 eV"}, "conduction offset": {"bar": "missed, with a mean error in a change of 0.70 eV, against a bar of 0.35 and 1.42 for predicting no change", "least_change_taken_as_resolved": "0.95 eV"}}}, "warnings": ["The 4f electrons of Lu are held in the core, as for a trivalent atom, by pslibrary's PAW files with an added f projector that was set by agreement with VASP.", "Only those faces of Lu₂O₃ that have small cells were tried, so it may have one of lower energy.", "Nothing tests how far the two crystals would react in time, or whether this interface could be grown. Other faces, endings or oxygen contents can give very different values."], "caution": "Some of these results are doubtful; see the notes after them.", "substrate": {"formula": "Lu2O3", "space_group": "Ia-3", "face": "(110)", "cells_in_the_ending": 1, "outer_planes_before_relaxing": "LuO₃, Lu₃O₂ at 0.4 Å, O at 0.6 Å, Lu₃O₃ at 2.0 Å", "on_the_relaxed_bare_face": "each element's outermost atom lies at a depth of 0.0 Å for O and 0.2 Å for Lu", "hse06_gap_eV": 5.72, "r2scan_rvv10_gap_without_spin_orbit_coupling_eV": 4.64, "spin_orbit_coupling_included": true, "bare_ionisation_energy_eV": 6.21, "bare_electron_affinity_eV": 0.5}, "film": {"formula": "SnF3", "space_group": "Fm-3m", "face": "(110)", "cells_in_the_ending": 1, "outer_planes_before_relaxing": "F₂, Sn₂F₂ at 1.7 Å (the cut goes through a plane of F₄, and leaves it partly filled, with F₂)", "on_the_relaxed_bare_face": "each element's outermost atom lies at a depth of 0.0 Å for F and 0.9 Å for Sn", "note": "The lattice lengths are the unstrained crystal's, and the bare levels the strained film's.", "hse06_gap_eV": 3.97, "r2scan_rvv10_gap_without_spin_orbit_coupling_eV": 3.2, "spin_orbit_coupling_included": true, "bare_ionisation_energy_eV": 8.29, "bare_electron_affinity_eV": 4.32}, "fit": "3 cells of SnF₃(110) on 2 of Lu₂O₃(110), with [1-1-2] along [001], in 148.3 Å² and 344 atoms; the film is strained by −3.7% and −3.7% in the plane and +3.2% along its normal", "values": {"valence_offset_eV": 0.63, "conduction_offset_eV": -1.11, "work_of_separation_J_per_m2": 1.19, "shortest_distance_across_A": 1.99, "interface_dipole_eV": 2.71, "alignment": "straddling (type I), with the lower conduction edge in SnF₃ and the higher valence edge in SnF₃"}, "standard_errors": {}, "definitions": {"valence_offset_eV": "The film's valence edge less the substrate's.", "conduction_offset_eV": "The film's conduction edge less the substrate's.", "work_of_separation_J_per_m2": "The energy to part the interface into two relaxed slabs, with the film still strained.", "shortest_distance_across_A": "The shortest distance between an atom of the substrate and one of the film.", "interface_dipole_eV": "How far joining raises the film's levels against the substrate's, from where a common vacuum level puts them."}, "search": ["the learned potential PET-MAD, with D3's dispersion, relaxed 32 placings of 2 pairs of endings, and has a work of separation of 1.32 J/m² for this one", "Lu₂O₃ ends, before relaxing and in one cell of its face, in LuO₃, Lu₃O₂ at 0.4 Å, O at 0.6 Å, Lu₃O₃ at 2.0 Å", "SnF₃ ends, before relaxing and in one cell of its face, in F₂, Sn₂F₂ at 1.7 Å (the cut goes through a plane of F₄, and leaves it partly filled, with F₂)"], "other_endings": ["in the same DFT with Lu₂O₃ ending in Lu₃O₃, LuO₃ at 0.4 Å, LuO₃ at 1.8 Å, Lu₃O₂ at 2.2 Å, which ranks 0.12 J/m² behind: valence offset +0.38 eV, conduction offset −1.37 eV, dipole +2.66 eV and work of separation 1.07 J/m², with a bare ionisation energy of 6.01 eV for Lu₂O₃ and Sn–O nearest across (its joined cell's furthest atom, of Sn, moved 3.09 Å; less sure, for next to no gap in the joined cell, a rearranged joined cell, a rearranged bare slab, the start of a reaction or of mixing and an unsettled relaxation)"], "bonding": "shortest distance across 1.99 Å (Sn–O, the film's atom first); contacts within 1.17 times their covalent radii and 0.7 Å of both atoms' shortest: Sn–O 4.0 per nm² at 1.99–2.22 Å, F–Lu 8.8 per nm² at 2.16–2.52 Å", "structure": {"cell_A": [[5.912, 8.36, 0.0], [-11.824, 8.36, 0.0], [0.0, 0.0, 48.0]], "symbols": "Lu O O O Lu Lu O O O Lu O Lu O O Lu Lu O O Lu O Lu O O O Lu Lu O O O Lu O Lu O O Lu Lu O O Lu O Lu O O O Lu Lu O O O Lu O Lu O O Lu Lu O O Lu O Lu O O O Lu Lu O O O Lu O Lu O O Lu Lu O O Lu O Lu O O O Lu Lu O O O Lu O Lu O O Lu Lu O O Lu O Lu O O O Lu Lu O O O Lu O Lu O O Lu Lu O O Lu O Lu O O O Lu Lu O O O Lu O Lu O O Lu Lu O O Lu O Lu O O O Lu Lu O O O Lu O Lu O O Lu Lu O O Lu O Lu O O O Lu Lu O O O Lu O Lu O O Lu Lu O O Lu O Lu O O O Lu Lu O O O Lu O Lu O O Lu Lu O O Lu O F F Sn Sn F F F F F F Sn Sn F F F F F F Sn Sn F F F F F F Sn Sn F F F F F F Sn Sn F F F F F F Sn Sn F F F F F F Sn Sn F F F F F F Sn Sn F F F F F F Sn Sn F F F F F F Sn Sn F F F F F F Sn Sn F F F F F F Sn Sn F F F F F F Sn Sn F F F F F F Sn Sn F F F F F F Sn Sn F F F F F F Sn Sn F F F F F F Sn Sn F F F F F F Sn Sn F F F F", "substrate_atoms": 200, "positions_from_the_learned_potential_A": [[1.67, 4.94, 6.62], [5.23, 7.74, 6.55], [-6.86, 9.11, 6.55], [-8.02, 13.32, 6.63], [-7.61, 11.17, 6.81], [-1.71, 7.02, 6.83], [-5.55, 11.52, 6.94], [1.95, 2.93, 6.89], [-0.44, 5.33, 6.72], [-4.77, 9.49, 6.99], [-0.74, 8.27, 8.16], [4.24, 6.38, 8.13], [1.95, 6.17, 8.29], [-0.46, 2.19, 8.44], [-4.39, 12.5, 8.38], [-7.42, 8.33, 8.46], [-5.45, 14.47, 8.56], [-7.92, 10.46, 8.8], [-10.19, 10.31, 8.76], [-5.26, 8.45, 8.82], [-1.29, 7.15, 10.12], [-5.45, 11.51, 10.17], [-7.87, 13.8, 10.14], [-0.45, 5.08, 10.26], [1.68, 5.51, 10.35], [-4.26, 9.69, 10.33], [1.97, 3.37, 10.42], [0.81, 7.6, 10.5], [-11.0, 9.11, 10.52], [-7.57, 11.65, 10.57], [3.79, 8.36, 11.84], [-4.63, 12.68, 11.92], [-2.25, 6.5, 11.93], [-8.16, 10.13, 12.08], [4.43, 6.27, 12.16], [1.48, 2.09, 12.16], [-0.7, 2.41, 12.25], [2.25, 6.04, 12.4], [1.67, 8.22, 12.4], [-6.74, 12.55, 12.48], [-4.24, 9.27, 13.73], [2.12, 3.41, 13.81], [-0.83, 4.95, 13.82], [-10.85, 9.18, 13.89], [-1.67, 7.04, 13.97], [-7.59, 11.22, 13.97], [0.45, 7.46, 14.05], [4.94, 7.13, 14.13], [-6.36, 9.41, 14.14], [1.28, 5.36, 14.21], [-6.62, 12.45, 15.46], [1.28, 2.23, 15.54], [-3.93, 10.41, 15.55], [2.51, 6.41, 15.7], [-7.39, 8.36, 15.78], [-1.48, 4.18, 15.78], [-8.42, 10.31, 15.87], [-1.98, 6.31, 16.02], [-7.19, 14.49, 16.02], [0.7, 4.27, 16.1], [-7.19, 11.36, 17.35], [0.45, 7.31, 17.43], [-10.85, 9.59, 17.44], [-6.36, 9.26, 17.51], [-4.24, 9.68, 17.59], [1.67, 5.5, 17.59], [4.94, 7.54, 17.67], [-5.08, 11.78, 17.75], [-8.04, 13.31, 17.76], [-1.67, 7.45, 17.83], [0.86, 4.18, 19.1], [-7.57, 8.51, 19.23], [-8.16, 10.71, 19.2], [-5.21, 14.3, 19.32], [-10.34, 10.44, 19.45], [4.44, 6.28, 19.44], [2.25, 6.59, 19.5], [-3.69, 10.19, 19.64], [-1.28, 4.05, 19.65], [-9.69, 8.35, 19.77], [1.7, 5.1, 21.01], [5.08, 7.58, 21.11], [-6.78, 9.14, 21.13], [-7.91, 13.41, 21.17], [-7.56, 11.23, 21.35], [-1.76, 7.04, 21.34], [-5.42, 11.66, 21.37], [1.94, 2.97, 21.42], [-0.38, 5.31, 21.35], [-4.66, 9.54, 21.5], [-0.79, 8.35, 22.66], [4.28, 6.42, 22.84], [2.02, 6.08, 23.07], [-0.41, 2.27, 22.93], [-4.23, 12.5, 23.06], [1.29, 8.34, 23.04], [-5.49, 14.33, 23.08], [-8.03, 10.44, 23.21], [-10.14, 10.34, 23.31], [-5.26, 8.51, 23.44], [-1.29, 13.3, 6.62], [-3.64, 7.74, 6.55], [2.01, 9.11, 6.55], [-5.06, 4.96, 6.63], [1.26, 11.17, 6.81], [-4.66, 15.38, 6.83], [-2.59, 3.16, 6.94], [-1.0, 11.29, 6.89], [-3.39, 13.69, 6.72], [4.1, 9.49, 6.99], [-9.61, 8.27, 8.16], [-4.63, 6.38, 8.13], [-6.92, 6.17, 8.29], [-3.42, 10.55, 8.44], [-1.44, 4.14, 8.38], [1.44, 8.33, 8.46], [-2.49, 6.11, 8.56], [0.95, 10.46, 8.8], [-1.32, 10.31, 8.76], [3.61, 8.45, 8.82], [-4.24, 15.51, 10.12], [-2.5, 3.15, 10.17], [-4.91, 5.44, 10.14], [-3.4, 13.44, 10.26], [-7.19, 5.51, 10.35], [-1.3, 1.33, 10.33], [-0.98, 11.73, 10.42], [-8.06, 7.6, 10.5], [-2.14, 9.11, 10.52], [-4.62, 3.29, 10.57], [-5.08, 8.36, 11.84], [-1.67, 4.32, 11.92], [-5.21, 14.86, 11.93], [0.7, 10.13, 12.08], [-4.43, 6.27, 12.16], [-1.48, 10.45, 12.16], [-3.66, 10.77, 12.25], [-6.62, 6.04, 12.4], [-7.19, 8.22, 12.4], [-3.79, 4.18, 12.48], [-1.28, 0.91, 13.73], [-0.83, 11.77, 13.81], [-3.79, 13.31, 13.82], [-1.98, 9.18, 13.89], [-4.63, 15.4, 13.97], [1.28, 11.22, 13.97], [-8.42, 7.46, 14.05], [-3.93, 7.13, 14.13], [2.51, 9.41, 14.14], [-7.59, 5.36, 14.21], [-3.66, 4.09, 15.46], [-1.67, 10.59, 15.54], [-0.97, 2.05, 15.55], [-6.36, 6.41, 15.7], [1.48, 8.36, 15.78], [-4.43, 12.54, 15.78], [0.45, 10.31, 15.87], [-4.94, 14.68, 16.02], [-4.24, 6.13, 16.02], [-2.25, 12.63, 16.1], [1.67, 11.36, 17.35], [-8.42, 7.31, 17.43], [-1.98, 9.59, 17.44], [2.51, 9.26, 17.51], [-1.28, 1.32, 17.59], [-7.19, 5.5, 17.59], [-3.93, 7.54, 17.67], [-2.12, 3.41, 17.75], [-5.08, 4.95, 17.76], [-10.54, 7.45, 17.83], [-2.14, 12.53, 19.06], [1.26, 8.51, 19.2], [0.71, 10.69, 19.17], [-2.26, 5.94, 19.31], [-1.48, 10.44, 19.46], [-4.44, 6.26, 19.43], [-6.62, 6.6, 19.46], [-0.71, 1.83, 19.64], [-4.24, 12.39, 19.67], [-0.85, 8.34, 19.72], [-7.17, 5.12, 21.02], [-3.88, 7.58, 21.1], [2.13, 9.06, 21.07], [-4.96, 4.99, 21.11], [1.33, 11.23, 21.28], [-4.62, 15.37, 21.29], [-2.44, 3.28, 21.3], [-0.95, 11.32, 21.38], [-3.39, 13.58, 21.36], [-1.65, 1.21, 21.54], [-9.79, 8.26, 22.91], [-4.72, 6.42, 22.82], [-6.88, 6.44, 22.61], [-3.35, 10.42, 22.93], [-1.29, 4.25, 22.98], [-7.44, 8.39, 23.26], [-2.68, 5.79, 22.87], [1.02, 10.44, 23.21], [-1.16, 10.35, 23.3], [3.58, 8.44, 23.36], [-8.18, 9.59, 41.25], [-5.23, 9.79, 41.45], [-6.46, 13.42, 40.44], [-6.58, 9.33, 40.2], [-6.52, 11.14, 39.35], [-6.5, 15.7, 40.58], [-4.73, 13.77, 39.39], [-7.57, 13.82, 38.74], [-5.08, 8.74, 38.8], [-7.88, 8.61, 38.68], [-9.47, 9.07, 37.51], [-3.5, 13.25, 37.54], [-9.63, 7.16, 37.14], [-3.38, 10.84, 38.27], [-8.09, 9.3, 36.12], [-4.89, 9.59, 36.11], [-7.85, 13.76, 35.81], [-5.13, 13.47, 35.8], [-6.49, 13.62, 34.38], [-6.49, 9.44, 34.38], [-6.8, 11.69, 34.36], [-6.18, 15.56, 34.38], [-5.13, 13.48, 32.95], [-7.84, 13.77, 32.94], [-4.89, 9.58, 32.64], [-8.09, 9.29, 32.64], [-9.45, 9.44, 31.21], [2.38, 5.26, 31.21], [2.06, 7.51, 31.19], [-9.13, 11.38, 31.22], [-8.09, 9.3, 29.78], [-4.89, 9.59, 29.77], [-7.85, 13.76, 29.47], [-5.13, 13.47, 29.47], [-6.59, 13.32, 28.03], [-7.76, 9.41, 27.38], [-6.69, 11.37, 28.27], [-6.5, 15.32, 27.76], [-5.24, 13.21, 26.65], [-8.18, 13.12, 26.82], [-6.09, 9.07, 26.03], [-8.47, 8.17, 25.18], [-4.67, 15.6, 24.78], [2.12, 5.32, 24.98], [3.25, 6.91, 25.43], [1.81, 3.34, 25.06], [-7.91, 13.1, 24.23], [-5.31, 11.34, 24.54], [-2.27, 9.59, 41.25], [0.68, 9.79, 41.45], [-6.46, 5.06, 40.44], [-0.67, 9.33, 40.2], [-0.61, 11.14, 39.35], [-6.5, 7.34, 40.58], [-4.73, 5.41, 39.39], [-7.57, 5.46, 38.74], [0.83, 8.74, 38.8], [-1.97, 8.61, 38.68], [-3.56, 9.07, 37.51], [-3.5, 4.89, 37.54], [-3.72, 7.16, 37.14], [-3.38, 2.48, 38.27], [-2.17, 9.3, 36.12], [1.02, 9.59, 36.11], [-1.94, 13.76, 35.81], [-5.13, 5.11, 35.8], [-6.49, 5.26, 34.38], [-0.58, 9.44, 34.38], [-0.89, 11.69, 34.36], [-6.18, 7.2, 34.38], [-5.13, 5.12, 32.95], [-1.93, 13.77, 32.94], [1.02, 9.58, 32.64], [-2.18, 9.29, 32.64], [-3.53, 9.44, 31.21], [-3.54, 13.62, 31.21], [-9.76, 7.51, 31.19], [-3.22, 11.38, 31.22], [-2.17, 9.3, 29.78], [1.02, 9.59, 29.77], [-1.94, 13.76, 29.47], [-5.13, 5.11, 29.47], [-6.44, 5.72, 28.17], [0.63, 9.35, 27.47], [-0.6, 12.22, 27.5], [-6.6, 7.65, 28.44], [-4.83, 6.18, 27.03], [-7.63, 5.9, 26.61], [2.52, 8.64, 27.43], [1.0, 8.31, 25.18], [-4.26, 9.5, 24.96], [-2.52, 12.05, 26.14], [-3.54, 13.8, 24.76], [-1.18, 10.42, 25.49], [-1.92, 12.32, 24.03], [-5.03, 4.8, 24.51], [3.64, 9.59, 41.25], [0.68, 1.43, 41.45], [-0.55, 5.06, 40.44], [-0.67, 0.97, 40.2], [-0.61, 2.78, 39.35], [-0.59, 7.34, 40.58], [1.18, 5.41, 39.39], [-1.66, 5.46, 38.74], [-11.0, 8.74, 38.8], [3.95, 8.61, 38.68], [2.35, 9.07, 37.51], [2.41, 4.89, 37.54], [2.19, 7.16, 37.14], [-9.29, 10.84, 38.27], [3.74, 9.3, 36.12], [-10.8, 9.59, 36.11], [-1.94, 5.4, 35.81], [0.78, 5.11, 35.8], [-0.58, 5.26, 34.38], [-0.58, 1.08, 34.38], [-0.89, 3.33, 34.36], [-0.27, 7.2, 34.38], [0.78, 5.12, 32.95], [-1.93, 5.41, 32.94], [-10.8, 9.58, 32.64], [3.74, 9.29, 32.64], [2.38, 9.44, 31.21], [-3.54, 5.26, 31.21], [-3.85, 7.51, 31.19], [-3.22, 3.02, 31.22], [3.74, 9.3, 29.78], [-10.8, 9.59, 29.77], [-1.94, 5.4, 29.47], [0.78, 5.11, 29.47], [-0.52, 5.44, 28.07], [-0.3, 0.81, 27.93], [-0.72, 3.62, 27.51], [-0.25, 7.38, 28.2], [1.12, 5.6, 26.78], [-1.96, 5.93, 26.72], [-10.16, 8.75, 27.36], [-0.45, 0.92, 25.6], [3.38, 9.46, 25.17], [-3.58, 5.13, 25.78], [-3.66, 6.92, 24.97], [-3.83, 3.7, 27.05], [-2.32, 3.87, 24.91], [0.11, 5.17, 24.49]], "relaxed_positions_A": [[1.67, 4.94, 6.62], [5.23, 7.74, 6.55], [-6.86, 9.11, 6.55], [-8.02, 13.32, 6.63], [-7.61, 11.17, 6.81], [-1.71, 7.02, 6.83], [-5.55, 11.52, 6.94], [1.95, 2.93, 6.89], [-0.44, 5.33, 6.72], [-4.77, 9.49, 6.99], [-0.74, 8.27, 8.16], [4.24, 6.38, 8.13], [1.95, 6.17, 8.29], [-0.46, 2.19, 8.44], [-4.39, 12.5, 8.38], [-7.42, 8.33, 8.46], [-5.45, 14.47, 8.56], [-7.92, 10.46, 8.8], [-10.19, 10.31, 8.76], [-5.26, 8.45, 8.82], [-1.29, 7.15, 10.12], [-5.45, 11.51, 10.17], [-7.87, 13.8, 10.14], [-0.45, 5.08, 10.26], [1.68, 5.51, 10.35], [-4.26, 9.69, 10.33], [1.97, 3.37, 10.42], [0.81, 7.6, 10.5], [-11.0, 9.11, 10.52], [-7.57, 11.65, 10.57], [3.79, 8.36, 11.84], [-4.63, 12.68, 11.92], [-2.25, 6.5, 11.93], [-8.16, 10.13, 12.08], [4.43, 6.27, 12.16], [1.48, 2.09, 12.16], [-0.7, 2.41, 12.25], [2.25, 6.04, 12.4], [1.67, 8.22, 12.4], [-6.74, 12.55, 12.48], [-4.24, 9.27, 13.73], [2.12, 3.41, 13.81], [-0.83, 4.95, 13.82], [-10.85, 9.18, 13.89], [-1.67, 7.04, 13.97], [-7.59, 11.22, 13.97], [0.45, 7.46, 14.05], [4.94, 7.13, 14.13], [-6.36, 9.41, 14.14], [1.28, 5.36, 14.21], [-6.62, 12.45, 15.46], [1.28, 2.23, 15.54], [-3.93, 10.41, 15.55], [2.51, 6.41, 15.7], [-7.39, 8.36, 15.78], [-1.48, 4.18, 15.78], [-8.42, 10.31, 15.87], [-1.98, 6.31, 16.02], [-7.19, 14.49, 16.02], [0.7, 4.27, 16.1], [-7.19, 11.36, 17.35], [0.45, 7.31, 17.43], [-10.85, 9.59, 17.44], [-6.36, 9.26, 17.51], [-4.24, 9.68, 17.59], [1.67, 5.5, 17.59], [4.94, 7.54, 17.67], [-5.08, 11.78, 17.75], [-8.04, 13.31, 17.76], [-1.67, 7.45, 17.83], [0.84, 4.17, 19.09], [-7.58, 8.5, 19.17], [-8.16, 10.69, 19.18], [-5.21, 14.32, 19.34], [-10.34, 10.45, 19.4], [4.43, 6.29, 19.39], [2.25, 6.6, 19.48], [-3.68, 10.22, 19.65], [-1.28, 4.05, 19.63], [-9.7, 8.36, 19.78], [1.69, 5.08, 20.93], [5.08, 7.56, 21.11], [-6.75, 9.15, 21.07], [-7.9, 13.39, 21.11], [-7.56, 11.23, 21.27], [-1.75, 7.02, 21.3], [-5.39, 11.65, 21.39], [1.98, 2.98, 21.36], [-0.41, 5.28, 21.35], [-4.67, 9.53, 21.43], [-0.82, 8.36, 22.62], [4.28, 6.37, 22.76], [2.0, 6.16, 22.85], [-0.41, 2.25, 22.9], [-4.24, 12.53, 23.02], [1.28, 8.33, 22.8], [-5.47, 14.36, 23.13], [-8.02, 10.43, 23.14], [-10.12, 10.47, 23.25], [-5.34, 8.52, 23.44], [-1.29, 13.3, 6.62], [-3.64, 7.74, 6.55], [2.01, 9.11, 6.55], [-5.06, 4.96, 6.63], [1.26, 11.17, 6.81], [-4.66, 15.38, 6.83], [-2.59, 3.16, 6.94], [-1.0, 11.29, 6.89], [-3.39, 13.69, 6.72], [4.1, 9.49, 6.99], [-9.61, 8.27, 8.16], [-4.63, 6.38, 8.13], [-6.92, 6.17, 8.29], [-3.42, 10.55, 8.44], [-1.44, 4.14, 8.38], [1.44, 8.33, 8.46], [-2.49, 6.11, 8.56], [0.95, 10.46, 8.8], [-1.32, 10.31, 8.76], [3.61, 8.45, 8.82], [-4.24, 15.51, 10.12], [-2.5, 3.15, 10.17], [-4.91, 5.44, 10.14], [-3.4, 13.44, 10.26], [-7.19, 5.51, 10.35], [-1.3, 1.33, 10.33], [-0.98, 11.73, 10.42], [-8.06, 7.6, 10.5], [-2.14, 9.11, 10.52], [-4.62, 3.29, 10.57], [-5.08, 8.36, 11.84], [-1.67, 4.32, 11.92], [-5.21, 14.86, 11.93], [0.7, 10.13, 12.08], [-4.43, 6.27, 12.16], [-1.48, 10.45, 12.16], [-3.66, 10.77, 12.25], [-6.62, 6.04, 12.4], [-7.19, 8.22, 12.4], [-3.79, 4.18, 12.48], [-1.28, 0.91, 13.73], [-0.83, 11.77, 13.81], [-3.79, 13.31, 13.82], [-1.98, 9.18, 13.89], [-4.63, 15.4, 13.97], [1.28, 11.22, 13.97], [-8.42, 7.46, 14.05], [-3.93, 7.13, 14.13], [2.51, 9.41, 14.14], [-7.59, 5.36, 14.21], [-3.66, 4.09, 15.46], [-1.67, 10.59, 15.54], [-0.97, 2.05, 15.55], [-6.36, 6.41, 15.7], [1.48, 8.36, 15.78], [-4.43, 12.54, 15.78], [0.45, 10.31, 15.87], [-4.94, 14.68, 16.02], [-4.24, 6.13, 16.02], [-2.25, 12.63, 16.1], [1.67, 11.36, 17.35], [-8.42, 7.31, 17.43], [-1.98, 9.59, 17.44], [2.51, 9.26, 17.51], [-1.28, 1.32, 17.59], [-7.19, 5.5, 17.59], [-3.93, 7.54, 17.67], [-2.12, 3.41, 17.75], [-5.08, 4.95, 17.76], [-10.54, 7.45, 17.83], [-2.14, 12.53, 19.08], [1.26, 8.51, 19.14], [0.7, 10.68, 19.17], [-2.27, 5.95, 19.33], [-1.47, 10.44, 19.42], [-4.44, 6.26, 19.4], [-6.61, 6.6, 19.45], [-0.69, 1.85, 19.64], [-4.23, 12.4, 19.64], [-0.85, 8.35, 19.72], [-7.18, 5.12, 20.97], [-3.88, 7.57, 21.12], [2.15, 9.11, 21.0], [-4.97, 4.99, 21.11], [1.32, 11.24, 21.23], [-4.64, 15.39, 21.23], [-2.45, 3.26, 21.29], [-0.97, 11.32, 21.36], [-3.41, 13.6, 21.38], [-1.64, 1.2, 21.5], [-9.83, 8.3, 22.91], [-4.73, 6.41, 22.78], [-6.87, 6.45, 22.55], [-3.39, 10.37, 23.0], [-1.34, 4.2, 22.94], [-7.49, 8.39, 23.1], [-2.72, 5.75, 22.94], [0.99, 10.38, 23.17], [-1.15, 10.35, 23.23], [3.52, 8.42, 23.29], [-8.12, 9.57, 41.23], [-5.17, 9.77, 41.43], [-6.4, 13.4, 40.42], [-6.53, 9.32, 40.18], [-6.47, 11.12, 39.33], [-6.44, 15.69, 40.56], [-4.68, 13.75, 39.37], [-7.51, 13.8, 38.72], [-5.03, 8.72, 38.77], [-7.82, 8.59, 38.66], [-9.42, 9.05, 37.49], [-3.45, 13.23, 37.52], [-9.58, 7.14, 37.11], [-3.32, 10.82, 38.25], [-8.03, 9.28, 36.09], [-4.83, 9.58, 36.09], [-7.79, 13.75, 35.79], [-5.07, 13.45, 35.78], [-6.43, 13.61, 34.35], [-6.43, 9.43, 34.36], [-6.75, 11.67, 34.34], [-6.12, 15.54, 34.36], [-5.07, 13.47, 32.93], [-7.79, 13.76, 32.92], [-4.84, 9.57, 32.62], [-8.03, 9.27, 32.61], [-9.39, 9.43, 31.19], [2.43, 5.25, 31.19], [2.12, 7.49, 31.17], [-9.08, 11.36, 31.19], [-8.03, 9.28, 29.76], [-4.83, 9.58, 29.75], [-7.79, 13.75, 29.45], [-5.07, 13.45, 29.45], [-6.5, 13.35, 28.03], [-7.51, 9.51, 27.54], [-6.53, 11.36, 28.32], [-6.38, 15.37, 27.83], [-5.12, 13.27, 26.67], [-8.02, 13.05, 26.86], [-5.74, 9.28, 26.27], [-8.32, 8.0, 25.05], [-4.51, 15.61, 24.7], [1.91, 5.63, 24.83], [3.38, 6.93, 25.49], [1.69, 3.57, 24.85], [-8.09, 13.21, 24.2], [-5.27, 11.39, 24.55], [-2.21, 9.57, 41.23], [0.74, 9.77, 41.43], [-6.4, 5.04, 40.42], [-0.61, 9.32, 40.18], [-0.55, 11.12, 39.33], [-6.44, 7.33, 40.56], [-4.68, 5.39, 39.37], [-7.51, 5.44, 38.72], [0.88, 8.72, 38.77], [-1.91, 8.59, 38.66], [-3.5, 9.05, 37.49], [-3.45, 4.87, 37.52], [-3.67, 7.14, 37.11], [-3.32, 2.46, 38.25], [-2.12, 9.28, 36.09], [1.08, 9.58, 36.09], [-1.88, 13.75, 35.79], [-5.07, 5.09, 35.78], [-6.43, 5.25, 34.35], [-0.52, 9.43, 34.36], [-0.84, 11.67, 34.34], [-6.12, 7.18, 34.36], [-5.07, 5.1, 32.93], [-1.88, 13.76, 32.92], [1.08, 9.57, 32.62], [-2.12, 9.27, 32.61], [-3.48, 9.43, 31.19], [-3.48, 13.61, 31.19], [-9.7, 7.49, 31.17], [-3.16, 11.36, 31.19], [-2.12, 9.28, 29.76], [1.08, 9.58, 29.75], [-1.88, 13.75, 29.45], [-5.07, 5.09, 29.45], [-6.38, 5.69, 28.13], [0.38, 9.42, 27.7], [-0.63, 12.16, 27.47], [-6.55, 7.61, 28.4], [-4.82, 6.17, 26.96], [-7.64, 5.82, 26.59], [2.24, 8.7, 27.34], [1.1, 7.63, 24.9], [-4.31, 9.56, 24.79], [-2.5, 12.05, 26.1], [-3.54, 13.77, 24.75], [-1.27, 10.32, 25.4], [-1.93, 12.28, 24.01], [-5.06, 4.87, 24.45], [3.7, 9.57, 41.23], [0.74, 1.41, 41.43], [-0.49, 5.04, 40.42], [-0.61, 0.96, 40.18], [-0.55, 2.76, 39.33], [-0.53, 7.33, 40.56], [1.23, 5.39, 39.37], [-1.6, 5.44, 38.72], [-10.94, 8.72, 38.77], [4.0, 8.59, 38.66], [2.41, 9.05, 37.49], [2.47, 4.87, 37.52], [2.25, 7.14, 37.11], [-9.23, 10.82, 38.25], [3.79, 9.28, 36.09], [-10.74, 9.58, 36.09], [-1.88, 5.39, 35.79], [0.84, 5.09, 35.78], [-0.52, 5.25, 34.35], [-0.52, 1.07, 34.36], [-0.84, 3.31, 34.34], [-0.21, 7.18, 34.36], [0.84, 5.1, 32.93], [-1.88, 5.4, 32.92], [-10.75, 9.57, 32.62], [3.79, 9.27, 32.61], [2.43, 9.43, 31.19], [-3.48, 5.25, 31.19], [-3.79, 7.49, 31.17], [-3.16, 3.0, 31.19], [3.79, 9.28, 29.76], [-10.74, 9.58, 29.75], [-1.88, 5.39, 29.45], [0.84, 5.09, 29.45], [-0.48, 5.4, 28.04], [-0.25, 0.84, 27.91], [-0.66, 3.57, 27.49], [-0.23, 7.36, 28.22], [1.12, 5.57, 26.73], [-1.91, 5.92, 26.66], [-10.15, 8.77, 27.13], [-0.52, 0.47, 25.43], [3.39, 9.18, 25.17], [-3.52, 5.16, 25.66], [-3.66, 7.05, 24.95], [-3.85, 3.77, 26.95], [-2.34, 3.78, 24.85], [-0.06, 5.27, 24.37]], "largest_force_eV_per_A": 0.695}, "notes_on_the_results": {"known_limit": "Where our DFT code holds a lanthanide's 4f shell in the core, it uses pslibrary's PAW files with an added f projector. That projector was set by agreement with VASP, so a repeat in VASP isn't wholly independent. Our DFT code often warns that a k-mesh, which is shifted off Γ, lacks the crystal's symmetry. For 107 bulk crystals with that warning, the HSE06 gaps were within 0.1 eV of VASP's. Its effect on the slabs is untested. ", "warnings": ["SnF₃'s bare levels, and so the dipole, are those of its partly filled plane, and may be far from a real surface's. So may the line-up, where the crystals hardly bond.", "The joined cell has next to no gap in r²SCAN, so the offsets depend on how the states there are filled.", "The joined cell has rearranged, moving an atom of F in SnF₃ by 3.9 Å, and another search could end elsewhere.", "The crystals have begun to react or mix, and the values include that. These atoms have lost at least half of their shortest bonds to their own crystal, and are bonded to the other: 2 Sn of SnF₃ (from F to O) and 1 F of SnF₃ (from Sn to Lu).", "Alone, the slab of SnF₃ has rearranged, moving an atom of F by 1.6 Å. Its bare levels are that slab's, and the work is measured against it.", "In the joined cell, through much of the slab of SnF₃, some distances between neighbours have changed by about 0.8 Å beyond any strain, so it may no longer have the structure that is named.", "Relaxation hadn't settled in the joined cell (0.69 eV/Å)."]}, "run_times": ["structure search with the learned potential PET-MAD and D3 (344 atoms): 1,272 s on 16 vCPUs (AMD EPYC).", "r²SCAN+rVV10 potentials and edges of a bulk crystal in our DFT code (40 atoms): 13 s on 16 vCPUs (AMD EPYC).", "HSE06 band edges of a bulk crystal in our DFT code (40 atoms): 102 s on 60 vCPUs (AMD EPYC).", "r²SCAN+rVV10 potentials and edges of a bulk crystal in our DFT code (8 atoms): 5 s on 16 vCPUs (AMD EPYC).", "HSE06 band edges of a bulk crystal in our DFT code (8 atoms): 7 s on 16 vCPUs (AMD EPYC).", "r²SCAN+rVV10 relaxation of a slab in our DFT code, 6 runs (344 atoms): 9,023 to 15,950 s each on 60 vCPUs (Intel Xeon).", "r²SCAN+rVV10 single point of a slab in our DFT code, 2 runs (344 atoms): 4,199 to 4,750 s each on 60 vCPUs (Intel Xeon).", "r²SCAN+rVV10 relaxation of a slab in our DFT code, 2 runs (200 atoms): 2,109 to 4,405 s each on 16 vCPUs (AMD EPYC, Intel Xeon).", "r²SCAN+rVV10 single point of a slab in our DFT code, 2 runs (200 atoms): 812 to 1,016 s each on 16 vCPUs (Intel Xeon).", "r²SCAN+rVV10 relaxation of a slab in our DFT code (144 atoms): 267 s on 16 vCPUs (Intel Xeon).", "r²SCAN+rVV10 single point of a slab in our DFT code (144 atoms): 84 s on 16 vCPUs (AMD EPYC)."]}